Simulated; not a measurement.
{"formula": "ScTe3", "space_group": "Cmcm", "property": "plasma frequency and Fermi velocity", "method": {"name": "r²SCAN+rVV10", "program": "The DFT code and BoltzTraP2 26.3.1", "known_error": "In our tests on 28 metals, its plasma frequencies missed the measured ones by 13% in the median and were mostly too high, most of all in the magnets Fe and FeSn, at 1.7 and 2.6 times the measured."}, "notes": ["BoltzTraP2 interpolated the bands from 1116 irreducible k-points. The sums over the Fermi surface are at 300 K, without spin–orbit coupling. The plasma frequency is Drude's, unscreened. All electrons are taken to have one mean free path λ, which isn't calculated. Correlations that make electrons heavier are left out."], "structure": {"cell": {"a": 4.174, "b": 24.831, "c": 4.322}, "sites": [["Sc", "4c", 0, 0.1715, 0.25], ["Te", "4c", 0, 0.2925, 0.25], ["Te", "4c", 0, 0.5753, 0.25], ["Te", "4c", 0, 0.9247, 0.25]], "relaxed_in": "r²SCAN+rVV10", "starting_structure": "a guess, made by putting other elements into another crystal's structure, and relaxing or resizing it with learned potentials"}, "values": {"plasma_frequency_eV": 6.1, "rms_fermi_velocity_1e5_m_per_s": 13.7, "resistivity_times_mean_free_path_1e-16_ohm_m2": 19.5, "lowest_plasma_frequency_eV": 0.58, "highest_plasma_frequency_eV": 7.69, "resistivity_times_mean_free_path_along_best_axis_1e-16_ohm_m2": 12.4, "resistivity_times_mean_free_path_along_worst_axis_1e-16_ohm_m2": null}, "ground_state": {"method": "r²SCAN+rVV10", "program": "dft", "energy_above_hull_meV_per_atom": 89, "magnetic_order": "none"}, "notes_on_the_results": {"notes": ["The plasma frequency is 7.69 eV along c, 7.23 along a and 0.58 along b, with a root mean square of 6.10. On their own k-mesh, these sums have 0.21 states per eV and atom at the Fermi level.", "The resistivity times λ is 12.4 × 10⁻¹⁶ Ω m² along c, 13.8 along a and 1600 along b, with a harmonic mean of 19.5. A product of over 999 isn't given as a value, since it is only rough, and the k-mesh's noise can make it far too low."]}, "run_times": {"this_property": ["r²SCAN+rVV10 single point with band energies, 7 runs (8 atoms, 200 k-points): from 6 s (bands at 85 k-points) to 32 s (bands at 1,116 k-points) on 16 vCPUs (AMD EPYC), summing to 2.0 min.", "BoltzTraP2, band interpolation and Boltzmann transport, 4 runs (8 atoms, 6 bands): from 11 s (85 irreducible k-points) to 18 s (1,116 irreducible k-points) on 4 vCPUs, summing to 55 s.", "Together these used 36 vCPU-minutes."]}}